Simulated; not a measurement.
{"subject": "a clean grain boundary", "material": "Al3Sc (L12)", "boundary": "Σ9 (114)[1-10] symmetric tilt boundary", "method": "Plane-wave PAW DFT in our DFT code, at 0 K, without vibrations or spin–orbit coupling. The cell is a periodic bicrystal of 112 atoms, with two equivalent boundaries about 14 Å apart. r²SCAN relaxed its atoms (to 0.01 eV/Å, from a shaken start in place of the program's test for saddles) and its third vector, with the other two held at r²SCAN's bulk lattice. The boundary's energy is the bicrystal's excess over the perfect crystal, on the same k-points in the plane. The work of separation is the energy to part one boundary into two faces in the same repeat, so it has no plastic work and no larger reconstruction. The faces are as the cut leaves them, and may keep part of the boundary. r²SCAN relaxed the faces on a coarser mesh, and their energy is on the bicrystal's. The values in PBEsol and RPBE are single points on r²SCAN's structures, scaled evenly to each method's own bulk volume. The bicrystal's mesh has 48 k-points, a Gaussian smearing of 0.15 eV is extrapolated to none, and the smooth cutoff's middle is 450 eV in r²SCAN, 450 eV in PBEsol and 450 eV in RPBE. The search for lower electronic states was on for these energies.", "search": "Potentials only proposed the structures. 780 trials, many with annealing, varied the grains' slide and the boundary's number of atoms, in repeats of up to 2 coincidence cells, at the crystal's own composition. Most ran on the learned potential NEP89, and the learned potential PET-MAD ranked the best. The first two searches, which were independent, ended on the same energy. r²SCAN relaxed 5 candidates, and this is the lowest that ended soundly, or the simplest within 0.003 J/m² plus 0.7% of it. The cut is the weakest that the potential found among 83 flat and wavy ones, with the two weakest compared in r²SCAN.", "lab_check": "Our energies of conducting compounds' boundaries have no lab check, as we found no usable measurement.", "our_tests": "These are of samples from all our crystals. Of 62 boundaries searched again, about three times as long and from other seeds, 4 fell by 3 to 5% in energy and no other by over 1%. In 30, grains 1.7 times as thick changed the energy by 1.3% on average (at most 6.5%), and the excess volume by 0.03 Å (10% of its mean). Relaxing 13 again, with no symmetry and the program's own tolerances and test for saddles, left 12 within 0.5%, while one grain of the other transformed. On six, VASP's r²SCAN was within 3% of our DFT code's in the work of separation, and in the energy within 4%, or 0.003 J/m² for a twin of 0.02.", "doubts": ["Its work of separation is an upper bound, as a larger repeat or a further search may find a weaker cut."], "geometry": {"relation": "The upper grain is the lower one turned by 180° about the boundary's normal.", "disorientation_deg": 38.9, "lower_grain's_directions": {"x": "[1-10]", "y": "[22-1]"}, "r²SCAN_lattice_constants_A": [4.087, 4.087, 4.087], "in_series": ["symmetric tilt about [1-10], at 38.9° (the tilt angle, which is 0° on (001))", "the misorientation of the (114) twin, on other planes through [1-10], at 0.0° (the plane's inclination to (114))"]}, "boundary_energy_J_m2": {"r²SCAN": 0.886, "PBEsol": 0.854, "RPBE": 0.731}, "work_of_separation_J_m2": {"r²SCAN": 2.25, "PBEsol": 2.4, "RPBE": 1.9}, "agreement": "The methods agree on the sign of the boundary's energy, and span 17% of r²SCAN's value. The methods agree on the sign of the work of separation, and span 22% of r²SCAN's value.", "r²SCAN_form": {"about": "A bond joins unlike atoms within 3.61 Å, so any between like atoms go uncounted. An atom is disturbed if its nearest shells, of twelve or more atoms, lie, as a root mean square, over a tenth of the shortest bond from their places in either grain. A hole's radius is the distance from its middle to the nearest nucleus. Counts are for one boundary.", "excess_volume_A3_per_A2": 0.43, "repeat_in_coincidence_cells": 1, "repeat's_area_A2": 70.9, "the_boundary's_plane_is": "no mirror or glide plane", "disturbed_atoms_per_nm2": 25.4, "net_bonds_missing_per_nm2": 5.6, "bonds_cut_in_separation_per_nm2": 19.8, "shortest_distances_A": {"bicrystal": {"Al–Al": 2.65, "Al–Sc": 2.77, "Sc–Sc": 3.13}, "bulk": {"Al–Al": 2.89, "Al–Sc": 2.89, "Sc–Sc": 4.09}}, "roomiest_hole's_radius_A": {"bicrystal": 2.27, "bulk": 2.04}}, "r²SCAN_sites": {"about": "The 12 most disturbed of the boundary's unlike sites, and then the bulk's.", "columns": ["element", "height_over_the_boundary_A", "in_each_repeat", "bonds", "shortest_bond_A", "mean_bond_A", "voronoi_volume_A3", "bader_charge_e"], "rows": [["Al", -0.11, 2, 4, 2.98, 3.02, 18.8, -0.36], ["Al", -0.09, 1, 3, 2.89, 2.9, 16.2, -0.41], ["Sc", -0.15, 1, 13, 2.91, 3.18, 22.2, 1.42], ["Sc", -0.1, 1, 11, 2.77, 2.84, 16.9, 1.23], ["Al", -0.71, 1, 5, 2.9, 3.01, 21.6, -0.7], ["Sc", 1.39, 1, 10, 2.88, 2.98, 20.0, 1.3], ["Al", 1.36, 1, 4, 2.89, 2.93, 18.9, -0.51], ["Al", -1.56, 1, 4, 2.9, 2.94, 19.0, -0.45], ["Al", -1.44, 2, 3, 2.8, 2.83, 16.9, -0.44], ["Al", 1.21, 2, 3, 2.81, 2.84, 16.8, -0.41], ["Sc", -1.73, 1, 10, 2.86, 2.9, 18.5, 1.25], ["Al", 2.1, 2, 4, 2.77, 2.97, 18.0, -0.45], ["Sc", "bulk", null, 12, 2.89, 2.89, 17.1, 1.26], ["Al", "bulk", null, 4, 2.89, 2.89, 17.1, -0.42]]}, "r²SCAN_other_forms": [{"repeat_in_coincidence_cells": 1, "boundary_energy_J_m2": 1.019, "excess_volume_A3_per_A2": 0.3}, {"repeat_in_coincidence_cells": 1, "boundary_energy_J_m2": 1.047, "excess_volume_A3_per_A2": 0.2}], "r²SCAN_structure": {"about": "The relaxed bicrystal, in Cartesian Å. One boundary lies at z = 13.91, and the other at about 0.", "cell": [[5.779, 0.0, 0.0], [0.0, 12.26, 0.0], [0.0, 0.0, 27.828]], "atoms": ["Al 0.00 8.06 1.21", "Al 2.88 8.06 1.21", "Al 1.44 3.32 1.36", "Sc 4.33 3.32 1.39", "Al 0.04 10.92 2.10", "Al 2.85 10.92 2.10", "Al 4.33 6.05 2.48", "Sc 1.44 6.02 2.51", "Al 2.86 1.31 2.84", "Al 0.03 1.31 2.84", "Al 1.44 8.83 3.51", "Sc 4.33 8.83 3.54", "Al 5.78 4.00 3.87", "Al 2.89 4.00 3.87", "Al 4.33 11.55 4.45", "Sc 1.44 11.55 4.49", "Al 5.78 6.75 4.92", "Al 2.89 6.75 4.92", "Al 1.44 2.01 5.30", "Sc 4.33 2.00 5.35", "Al 2.88 9.49 5.91", "Al 0.01 9.49 5.91", "Sc 1.44 4.71 6.32", "Al 4.33 4.72 6.33", "Al 0.00 12.22 6.85", "Al 2.89 12.22 6.85", "Al 1.44 7.45 7.34", "Sc 4.33 7.46 7.34", "Al 2.90 2.68 7.77", "Al 5.77 2.68 7.77", "Sc 1.44 10.17 8.32", "Al 4.33 10.18 8.34", "Al 2.89 5.41 8.75", "Al 0.00 5.41 8.75", "Sc 4.33 0.63 9.23", "Al 1.44 0.61 9.27", "Al 2.89 8.17 9.78", "Al 5.78 8.17 9.78", "Sc 1.44 3.33 10.16", "Al 4.33 3.36 10.17", "Al 2.92 10.85 10.83", "Al 5.75 10.85 10.83", "Al 1.44 6.11 11.16", "Sc 4.33 6.17 11.16", "Al 2.92 1.24 11.63", "Al 5.75 1.24 11.63", "Sc 1.44 8.79 12.18", "Al 4.33 8.85 12.36", "Al 5.78 4.16 12.48", "Al 2.89 4.16 12.48", "Al 1.44 11.50 13.21", "Sc 4.33 11.56 13.77", "Al 5.75 6.77 13.80", "Al 2.92 6.77 13.80", "Sc 1.44 2.12 13.82", "Al 4.33 2.21 13.83", "Al 5.77 4.20 15.13", "Al 2.89 4.20 15.13", "Al 4.33 8.94 15.28", "Sc 1.44 8.94 15.31", "Al 5.74 1.34 16.02", "Al 2.93 1.34 16.02", "Al 1.44 6.21 16.40", "Sc 4.33 6.24 16.43", "Al 2.92 10.95 16.76", "Al 5.75 10.95 16.76", "Al 4.33 3.43 17.42", "Sc 1.44 3.43 17.45", "Al 0.00 8.26 17.79", "Al 2.89 8.26 17.79", "Al 1.44 0.71 18.37", "Sc 4.33 0.71 18.40", "Al 0.00 5.51 18.83", "Al 2.89 5.51 18.83", "Al 4.33 10.25 19.21", "Sc 1.44 10.26 19.26", "Al 2.90 2.77 19.83", "Al 5.77 2.77 19.83", "Sc 4.33 7.55 20.24", "Al 1.44 7.54 20.24", "Al 5.78 0.04 20.76", "Al 2.89 0.04 20.76", "Al 4.33 4.81 21.26", "Sc 1.44 4.80 21.26", "Al 2.88 9.58 21.68", "Al 0.01 9.58 21.68", "Sc 4.33 2.09 22.24", "Al 1.44 2.08 22.25", "Al 2.89 6.85 22.66", "Al 5.78 6.85 22.66", "Sc 1.44 11.63 23.14", "Al 4.33 11.65 23.18", "Al 2.89 4.09 23.69", "Al 0.00 4.09 23.69", "Sc 4.33 8.93 24.08", "Al 1.44 8.90 24.08", "Al 2.86 1.41 24.75", "Al 0.03 1.41 24.75", "Al 4.33 6.15 25.07", "Sc 1.44 6.09 25.07", "Al 2.86 11.02 25.55", "Al 0.03 11.02 25.55", "Sc 4.33 3.47 26.10", "Al 1.44 3.41 26.27", "Al 0.00 8.10 26.39", "Al 2.89 8.10 26.39", "Al 4.33 0.76 27.12", "Sc 1.44 0.70 27.68", "Al 0.03 5.49 27.72", "Al 2.86 5.49 27.72", "Sc 4.33 10.14 27.73", "Al 1.44 10.05 27.74"]}, "run_times": ["search for the boundary's low forms, on the learned potential NEP89 (in LAMMPS) and the learned potential PET-MAD, 2 runs: 659 to 836 s each on 16 vCPUs (AMD EPYC).", "r²SCAN relaxation of the bulk, in our DFT code (4 atoms): 14 s on 16 vCPUs (AMD EPYC).", "r²SCAN relaxation of one form of the boundary, with single points of it and of the perfect crystal, in our DFT code, 4 runs (112 atoms): 226 to 314 s each on 16 vCPUs (AMD EPYC).", "r²SCAN relaxation of one form of the boundary, with single points of it and of the perfect crystal, in our DFT code (192 atoms): 261 s on 32 vCPUs (AMD EPYC).", "r²SCAN single points of the bicrystal and the perfect crystal, in our DFT code, 3 runs (112 atoms): 253 to 368 s each on 32 vCPUs (AMD EPYC, Intel Xeon).", "search for the weakest cut, on the learned potential PET-MAD (112 atoms): 67 s on 16 vCPUs (Intel Xeon).", "r²SCAN relaxation and single point of the cleaved cell, in our DFT code, 2 runs (112 atoms): 406 to 524 s each on 32 vCPUs (AMD EPYC).", "PBEsol relaxation of the bulk, in our DFT code (4 atoms): 10 s on 16 vCPUs (AMD EPYC).", "PBEsol single points of the bicrystal and the perfect crystal, in our DFT code (112 atoms): 328 s on 16 vCPUs (AMD EPYC).", "PBEsol single point of the cleaved cell, in our DFT code (112 atoms): 148 s on 32 vCPUs (AMD EPYC).", "RPBE relaxation of the bulk, in our DFT code (4 atoms): 14 s on 16 vCPUs (AMD EPYC).", "RPBE single points of the bicrystal and the perfect crystal, in our DFT code (112 atoms): 299 s on 16 vCPUs (AMD EPYC).", "RPBE single point of the cleaved cell, in our DFT code (112 atoms): 184 s on 32 vCPUs (AMD EPYC)."]}